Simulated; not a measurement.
{"material": "Pm-3m HoMg(110) on P4₂/mnm SnO₂(100)", "family": "metals on semiconductors and insulators", "design": {"substrate": "SnO2", "film": "HoMg", "fit": 1}, "method": "Our DFT code. r²SCAN+rVV10 with PAW at 480 eV and a dipole correction, on two stoichiometric slabs that meet at one interface, in vacuum. A metal's slab is about 12 Å thick, and another's about 18 to 22 Å, or less in the densest crystals. The learned potential PET-MAD, with D3, thins the strained film, relaxes each slab's far face, and searches the placings of a few stored endings. It moves a magnetic metal, and some other magnets, only as a whole, and those thin as a usual metal does. For up to three pairs of endings, DFT then relaxes up to 6 Å on each side of the interface, with the rest of the film rigid, and the same atoms of each slab alone. The values are those of the pair with the highest work of separation less the cost of its two cuts, which is the potential's less what the bare slabs gain in DFT. Band edges are the unstrained bulk crystals' in HSE06, plus spin–orbit shifts from r²SCAN in VASP where an element is as heavy as Cu (in a magnet, only with Se, Br, Te or I). They are lined up by the atoms' potentials in each slab's middle, and followed to the interface along any field there. Where a metal's carriers enter r²SCAN's own bands, they are read just behind the relaxed atoms. The crystals were relaxed once beforehand in VASP's r²SCAN+rVV10, and PET-MAD ranked their faces.", "check_against_measurements": {"summary": "The barriers were compared with published measurements on 249 pairs, whatever face was measured and with a pair's two barriers related by its measured gap, and were 0.45 eV off for electrons and 0.53 for holes (root mean square), with the largest misses on wide gaps. Their differences between two substrates under one metal beat predicting none, though for electrons only narrowly without the gaps of over 5 eV, but those between two metals on one substrate didn't: they were 0.44 eV off against 0.38, though 70% of those measured at 0.2 eV or more had the right sign. The works were compared with those of 62 pairs, mostly from liquid drops on ceramics or glass and then raised by 28% (the median by which the solid metals' calculated surface energies exceed their liquids' measured surface tensions), and were 0.76 J/m² too high on average, most of all on nitrides, SiC and diamond, and their differences were worse than predicting none (1.04 against 0.54 J/m²). The dipole is unchecked. Where two metals' barriers were calculated to differ by 0.65 eV or more, the measured difference was typically a third of that, so a ranking of metals is the calculation's, and may not hold in real contacts. The 25 electron barriers that were calculated at 0.6 eV or less, with 1.5 eV or more for holes, were 0.5 eV too low on average. About a fifth of the library was added after this comparison: most of its magnets, ordered alloys and semimetals, every crystal of over 24 atoms, and those with Pr, Nd or a noble gas. Eleven electron barriers with those metals, seven of them Cr's, were then 0.77 eV off, or 0.43 without Cr on BN, which was 2.2 eV too low. Three more were stopped unfinished.", "properties": {"electron barrier": {"bar": "missed, with an error in a change of substrate of 0.63 eV, against a bar of 0.40 and 1.31 for predicting no change", "least_change_taken_as_resolved": "0.65 eV"}, "hole barrier": {"bar": "missed, with an error in a change of substrate of 0.80 eV, against a bar of 0.40 and 1.71 for predicting no change", "least_change_taken_as_resolved": "0.8 eV"}}, "failed": {"a barrier's change between two metals on one substrate": "an error of 0.44 eV, against a bar of 0.40 and 0.38 for predicting no change", "work of separation": "an error in a change of 1.04 J/m², against a bar of 0.45 and 0.54 for predicting no change"}}, "known_limit": "Against measurements of liquid metals on crystals with a gap, this method's works of separation did worse than predicting no change. They are those of ideal, clean faces, and can be many times the measured ones, above all on diamond, SiC and nitrides. Where our DFT code holds a lanthanide's 4f shell in the core, it uses pslibrary's PAW files with an added f projector. That projector was set by agreement with VASP, so a repeat in VASP isn't wholly independent.", "no_result": "In the learned potential PET-MAD the two crystals' atoms mix at once, so the search found no abrupt interface.", "run_times": ["HSE06 band edges of a bulk crystal in our DFT code (6 atoms): 5 s on 16 vCPUs (AMD EPYC).", "r²SCAN+rVV10 potentials and edges of a bulk crystal in our DFT code (6 atoms): 6 s on 16 vCPUs (Intel Xeon)."]}